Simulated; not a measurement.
{"formula": "ScZrPd2Sn2", "space_group": "R3m", "property": "orbital make-up of the electronic states", "method": {"name": "r²SCAN, with Löwdin's projections of the states", "program": "our DFT code", "known_error": "In our tests on 61 crystals, our DFT code and VASP agreed within 0.05 eV on a centre and 1 point on a share nine times in ten, but another choice of orbitals often changes a share by 10 to 60% of itself, and typically moves a centre by 0.1 eV, or by 0.3 for an early metal's d and 0.7 for a metal's p."}, "notes": ["Our DFT code projects the states on free atoms' orbitals, made orthogonal by Löwdin's method, and our own script averages over energy, so counts and shares are approximate.", "A shell's centre is the mean energy of the middle 80% of its filled states, over all its element's atoms, and its marks are the means around their 10% and 90% points. Its count includes its share of the bonds, so a formally empty shell has one too.", "Energies are from the Fermi level, and states are counted down to −12 eV, or −17 for Sc 3d, Zr 4d, Sn 5s and Sn 5p. A shell may have gaps between its marks, so its centre is a mean and needn't be a level. Weight in a distant band can pull a mark far out, and the centre too.", "Densities of states are of both spins, and are converged to about 5%, except beside narrow peaks and in dips. Those at the Fermi level are averaged over about 0.1 eV, so beside a steep edge they take in its tail.", "The rest of the states lies in shells that aren't named, such as most elements' outer s, or in no orbital, as between the atoms. Most metals' empty p shells aren't projected on, so their neighbours' counts and shares take in part of that weight.", "The d shell of Sc is wide enough to take in part of the neighbours' states, so its weight in the filled states and at the Fermi level can be too high.", "These states are calculated without spin–orbit coupling, which would split Sn 5p."], "values": {"filled_shells": {"Sc 3d": {"electrons_per_atom": 1.7, "centre_eV": -1.65, "lower_mark_eV": -5.0, "upper_mark_eV": -0.2}, "Zr 4d": {"electrons_per_atom": 2.9, "centre_eV": -1.87, "lower_mark_eV": -5.2, "upper_mark_eV": -0.2}, "Pd 4d": {"electrons_per_atom": 9.2, "centre_eV": -3.49, "lower_mark_eV": -4.3, "upper_mark_eV": -2.4}, "Sn 5s": {"electrons_per_atom": 1.4, "centre_eV": -7.23, "lower_mark_eV": -8.3, "upper_mark_eV": -2.6}, "Sn 5p": {"electrons_per_atom": 3.1, "centre_eV": -2.09, "lower_mark_eV": -4.4, "upper_mark_eV": -0.3}}, "states_at_the_fermi_level_per_eV_per_atom": 0.47, "mean_states_per_eV_per_atom_in_ranges_from_the_fermi_level": {"−1.5 to 0 eV": 0.79, "−0.3 to 0 eV": 0.85, "0 to 0.3 eV": 0.35, "0 to 1.5 eV": 0.16}, "shares_at_the_fermi_level_percent": {"Sn 5p": 31, "Sc 3d": 28, "Zr 4d": 26, "Pd 4d": 9, "Sn 5s": 1, "the rest": 6}, "states_at_the_fermi_level_per_eV_per_atom_of_its_element": {"Sc 3d": 0.78, "Zr 4d": 0.74, "Pd 4d": 0.12, "Sn 5s": 0.01, "Sn 5p": 0.44}}, "structure": {"cell": {"a": 4.499, "c": 22.098}, "sites": [["Sc", "3a", 0, 0, 0], ["Zr", "3a", 0, 0, 0.4977], ["Pd", "3a", 0, 0, 0.1249], ["Pd", "3a", 0, 0, 0.6227], ["Sn", "3a", 0, 0, 0.2492], ["Sn", "3a", 0, 0, 0.7485]], "relaxed_in": "r²SCAN", "starting_structure": "a guess, made by putting other elements into another crystal's structure, and relaxing or resizing it with learned potentials"}, "ground_state": {"method": "r²SCAN", "program": "our DFT code", "energy_above_hull_meV_per_atom": 12, "magnetic_order": "none"}, "notes_on_the_results": {"notes": ["Within 1.5 eV of the Fermi level the density of states, per eV and atom and averaged over about 0.1 eV, is highest (1.55) at −0.55 eV. It stays above half of that from −0.68 to −0.12 eV. Unaveraged, it is under 0.002, as in a gap or a very light band, from about +0.63 to +1.03 eV."]}, "run_times": {"this_property": ["Our DFT code, r²SCAN single point with density of states (6 atoms, 9×9×9 k-mesh, 17×17×17 k-mesh for the density of states): 38 s on 16 vCPUs (AMD EPYC)."]}}